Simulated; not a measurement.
{"solid": "VCl5", "about": "A crystal that was calculated as a possible film or rival in conductors' atomic layer deposition. It may be unstable, or no solid at these temperatures. It was relaxed from a database's structure, with no shaking. No other forms were searched, so this needn't be the lowest or the usual one.", "method": "Plane-wave PAW DFT, with no Hubbard U or spin–orbit coupling. rev-vdW-DF2 made the structures, and the other functionals are single points on those. Each energy had a search for lower electronic states, and is extrapolated to no smearing. optB88-vdW is close kin to rev-vdW-DF2, so their agreement shows little, and RPBE has no dispersion, which leaves layered and molecular crystals strained or unbound. Every functional's thermal terms come from rev-vdW-DF2's harmonic phonons (by phonopy), at a fixed volume, with no electronic, magnetic or configurational entropy. Melting, sublimation and other changes of phase are ignored.", "lab_check": "This sort of solid hasn't been checked against measurements here.", "formation_in_eV_an_atom": {"from": "solid V and Cl₂ as an ideal gas at 1 bar", "static_energy": {"rev-vdW-DF2": -1.171, "r²SCAN+rVV10": -1.276, "optB88-vdW": -1.249, "RPBE": -0.896}, "agreement_on_that": "The methods agree on the sign, and range over 0.38 eV an atom, or 33% of their mean.", "enthalpy_at_298_K": {"rev-vdW-DF2": -1.154, "r²SCAN+rVV10": -1.259, "optB88-vdW": -1.232, "RPBE": -0.879}, "free_energy_at_200_°C": {"rev-vdW-DF2": -0.843, "r²SCAN+rVV10": -0.948, "optB88-vdW": -0.921, "RPBE": -0.568}, "free_energy_at_300_°C": {"rev-vdW-DF2": -0.78, "r²SCAN+rVV10": -0.884, "optB88-vdW": -0.858, "RPBE": -0.504}, "free_energy_at_400_°C": {"rev-vdW-DF2": -0.717, "r²SCAN+rVV10": -0.822, "optB88-vdW": -0.795, "RPBE": -0.442}}, "in_rev-vdW-DF2": {"space_group": "P-1 (2)", "volume_in_Å³_an_atom": 23.95, "shortest_distances_in_Å": {"Cl–Cl": 3.127, "Cl–V": 2.158}, "structure": {"cell": {"a_Å": 5.996, "b_Å": 6.504, "c_Å": 8.826, "alpha": 108.908, "beta": 90.996, "gamma": 116.02}, "fractional_positions": "V 0.3930 0.2768 0.2766; V 0.6070 0.7232 0.7234; Cl 0.7391 0.6830 0.4560; Cl 0.2609 0.3170 0.5440; Cl 0.6199 0.1234 0.3508; Cl 0.3801 0.8766 0.6492; Cl 0.5742 0.3172 0.0707; Cl 0.4258 0.6828 0.9293; Cl 0.1961 0.4885 0.2523; Cl 0.8039 0.5115 0.7477; Cl 0.0574 0.9257 0.1708; Cl 0.9426 0.0743 0.8292"}, "phonons": {"atoms_in_the_supercell": 36, "highest_in_cm⁻¹_with_no_LO–TO_splitting": 432, "zero_point_energy_in_eV_an_atom": 0.035, "entropy_at_298_K_in_J/K_a_mole_of_formula_units": 206.2}}, "Kohn–Sham_gap_in_eV_on_the_k-mesh,_which_can_miss_the_band_edges_or_a_crossing": {"rev-vdW-DF2": 0.97, "r²SCAN+rVV10": 1.15, "optB88-vdW": 0.97, "RPBE": 1.03}, "doubts": ["Some of these results are doubtful; see the notes after them."], "notes_on_the_results": {"doubts": ["2.4% of its modes are imaginary, down to 62i cm⁻¹, so either this structure would distort or the supercell or its k-mesh is too small. They count as 50 cm⁻¹, which makes its entropy doubtful."]}, "run_times": ["rev-vdW-DF2 relaxation of a crystal (12 atoms): 20 s on 16 vCPUs (AMD EPYC).", "rev-vdW-DF2 single point, with a search for lower electronic states (12 atoms): 20 s on 16 vCPUs (AMD EPYC).", "r²SCAN+rVV10 single point, with a search for lower electronic states (12 atoms): 69 s on 16 vCPUs (Intel Xeon).", "optB88-vdW single point, with a search for lower electronic states (12 atoms): 64 s on 16 vCPUs (Intel Xeon).", "RPBE single point, with a search for lower electronic states (12 atoms): 34 s on 16 vCPUs (Intel Xeon).", "rev-vdW-DF2 forces for phonopy's finite displacements, in the DFT code (36 atoms): 163 s on 16 vCPUs (AMD EPYC)."]}